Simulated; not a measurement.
{"formula": "Mg6ZrO8", "space_group": "Fm-3m", "property": "Raman spectrum", "method": {"name": "harmonic modes at Γ, from force constants, Born charges and Raman tensors by perturbation theory in r²SCAN, with Placzek's formula for a powder's areas at 532 nm and 300 K, off resonance", "program": "The DFT code, with our own scripts for the modes, their symmetries and their areas", "known_error": "In our tests on 40 insulators, half of 110 measured Raman lines were met within 1.4%, and nine in ten within 7%; the line of largest area was the one that is measured strongest in 8 of 10 crystals (whose spectra we took from memory), and no efficiency was set against a measured one."}, "notes": ["Strongest means of largest area. Widths aren't calculated, and a narrow line may stand taller.", "Only a few kinds of bond are examined in naming a mode's motion, so it may also stretch others.", "The remaining notes are on the crystal's structure and ground state.", "The gap in r²SCAN is typically 20 to 30% too narrow, by our tests."], "structure": {"cell": {"a": 8.577}, "sites": [["Mg", "24d", 0, 0.25, 0.25], ["Zr", "4a", 0, 0, 0], ["O", "8c", 0.25, 0.25, 0.25], ["O", "24e", 0.2404, 0, 0]], "relaxed_in": "r²SCAN", "starting_structure": "a guess, made by putting other elements into a structure that a learned potential had relaxed, and scaling its cell"}, "values": {"lines_allowed_by_symmetry": 4, "strongest_line_cm-1": 689, "strongest_line_percent_of_area": 76, "strongest_line_efficiency_1e-9_per_cm_per_sr": 56, "total_efficiency_1e-9_per_cm_per_sr": 73, "lines": [{"frequency_cm-1": 326, "symmetry": "T2g", "area_percent_of_strongest": 24, "kinetic_energy_and_motion": "O 100%; stretches Mg–O"}, {"frequency_cm-1": 531, "symmetry": "T2g", "area_percent_of_strongest": 7, "kinetic_energy_and_motion": "O 100%; stretches Mg–O"}, {"frequency_cm-1": 536, "symmetry": "Eg", "area_percent_of_strongest": "<1", "kinetic_energy_and_motion": "O 100%; stretches Zr–O"}, {"frequency_cm-1": 689, "symmetry": "A1g", "area_percent_of_strongest": 100, "kinetic_energy_and_motion": "O 100%; stretches Zr–O"}], "optical_modes_by_where_symmetry_allows_them": {"Raman": "A1g + Eg + 2T2g", "infrared": "6T1u", "neither Raman nor infrared": "A2u + Eu + T1g + 3T2u"}, "mean_electronic_permittivity": 3.19}, "ground_state": {"method": "r²SCAN", "program": "dft", "energy_above_hull_meV_per_atom": 139, "magnetic_order": "none"}, "notes_on_the_results": {"notes": ["In the vibration at 689 cm⁻¹, with the largest move of an atom taken as 0.1 Å, the first-order changes of length include +0.10 Å for Zr–O (2.06 Å long).", "For the three strongest lines, the sites with at least 15% of the kinetic energy are: O2 (100%) in the A1g line at 689 cm⁻¹; O1 (63%) and O2 (37%) in the T2g line at 326 cm⁻¹; O2 (63%) and O1 (37%) in the T2g line at 531 cm⁻¹. An element's sites are numbered in the structure's order.", "A separate calculation of its harmonic spectrum, by frozen waves, found no imaginary mode at its own wavevectors."]}, "run_times": {"this_property": ["r²SCAN DFPT Γ-point phonons, permittivity and Born charges with their ground state (15 atoms, 4×4×4 k-mesh, further k-points of its own for the field's response): 17 s on 16 vCPUs (AMD EPYC).", "r²SCAN DFPT Raman tensors and χ⁽²⁾ with their ground state (15 atoms, 3×3×3 k-mesh, further k-points of its own for the field's response): 15 s on 16 vCPUs (AMD EPYC).", "Together these used 8.5 vCPU-minutes."]}}